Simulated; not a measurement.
{"series": "Diffusion of Ag in place of Ru, with one Ru vacancy, along grain boundaries of RuAl (CsCl type)", "what_changes": "the boundary", "about": "These values are gathered from the members' own records, and the series may have further members that aren't given here. A pair of members is compared in the methods that have both. The methods disagree on it if two put it in opposite orders, each by more than any stated margin, and it's otherwise too close to tell if one is within that margin. Signs are counted likewise. A percentage is null where the mean size is within the margin. Agreement between methods doesn't show that they're right.", "quantities": [{"quantity": "migration barrier in the easiest direction, in eV", "methods_and_checks": ["r²SCAN forms and saddles in the DFT code, from a learned potential's search, with the other methods as single points on those structures, scaled to their own lattices. They're at 0 K, with one defect in a small periodic cell. Each migration barrier counts from the lowest state in its own cell, so a boundary that binds the mover can have a higher one than the crystal and still carry more. A migration barrier leaves out the cost of forming the defect. Antisites weren't sought beside a guest, while one of the host's own defects stands for any small group that was found with that atom less or more. Too few measurements could be compared to pass or fail our migration barriers in conducting compounds. The mean error of r²SCAN was 1.56 eV for 3 loosely measured activation energies of guests in films of TiN (205% of their size, with all of ours too high). Such measurements disagree widely, and a film may have open gaps between its grains."], "members": [{"member": "Σ3 (112)[1-10] symmetric tilt boundary", "note": "For Ag in place of Ru, with one Ru vacancy, at the boundary: in this narrow cell it can travel through its periodic image, by a closed row of displaced atoms or by leaving a part of itself behind, which is no lone defect's route. Such forms, and the hops whose proposed paths do so, were set aside. ", "r²SCAN": 2.53, "PBEsol": 2.57, "RPBE": 2.36}, {"member": "Σ5 (310)[001] symmetric tilt boundary", "r²SCAN": 2.45, "PBEsol": 2.95, "RPBE": 2.58}, {"member": "Σ3 (111)[1-10] symmetric tilt boundary", "r²SCAN": 3.3, "PBEsol": 3.17, "RPBE": 3.03}], "agreement": {"margin": 0.05, "all methods": {"on_each_member's_sign": {"agree": 3, "disagree": 0}, "on_each_pair's_order": {"agree": 2, "disagree": 1}}, "PBEsol against r²SCAN": {"on_each_member's_sign": {"agree": 3, "disagree": 0}, "on_each_pair's_order": {"agree": 2, "disagree": 1}, "mean_difference": 0.137, "mean_absolute_difference_as_percent_of_the_mean_size": 8.1, "mean_absolute_difference_in_changes_between_members_as_percent_of_their_mean_size": 74.1}, "RPBE against r²SCAN": {"on_each_member's_sign": {"agree": 3, "disagree": 0}, "on_each_pair's_order": {"agree": 2, "disagree": 1}, "mean_difference": -0.103, "mean_absolute_difference_as_percent_of_the_mean_size": 6.9, "mean_absolute_difference_in_changes_between_members_as_percent_of_their_mean_size": 47.1}}}, {"quantity": "segregation energy of the lowest state, in eV (negative where it's bound)"}, {"quantity": "migration barrier in the easiest direction less the perfect crystal's, in eV", "methods_and_checks": ["r²SCAN forms and saddles in the DFT code, from a learned potential's search, with the other methods as single points on those structures, scaled to their own lattices. They're at 0 K, with one defect in a small periodic cell. Each migration barrier counts from the lowest state in its own cell, so a boundary that binds the mover can have a higher one than the crystal and still carry more. A migration barrier leaves out the cost of forming the defect. Antisites weren't sought beside a guest, while one of the host's own defects stands for any small group that was found with that atom less or more. Too few measurements could be compared to pass or fail our migration barriers in conducting compounds. The mean error of r²SCAN was 1.56 eV for 3 loosely measured activation energies of guests in films of TiN (205% of their size, with all of ours too high). Such measurements disagree widely, and a film may have open gaps between its grains."], "members": [{"member": "Σ3 (112)[1-10] symmetric tilt boundary", "note": "For Ag in place of Ru, with one Ru vacancy, at the boundary: in this narrow cell it can travel through its periodic image, by a closed row of displaced atoms or by leaving a part of itself behind, which is no lone defect's route. Such forms, and the hops whose proposed paths do so, were set aside. ", "r²SCAN": 0.27, "PBEsol": 0.24, "RPBE": 0.27}, {"member": "Σ5 (310)[001] symmetric tilt boundary", "r²SCAN": 0.19, "PBEsol": 0.63, "RPBE": 0.49}, {"member": "Σ3 (111)[1-10] symmetric tilt boundary", "r²SCAN": 1.04, "PBEsol": 0.84, "RPBE": 0.94}], "agreement": {"margin": 0.05, "all methods": {"on_each_member's_sign": {"agree": 3, "disagree": 0}, "on_each_pair's_order": {"agree": 2, "disagree": 1}}, "PBEsol against r²SCAN": {"on_each_member's_sign": {"agree": 3, "disagree": 0}, "on_each_pair's_order": {"agree": 2, "disagree": 1}, "mean_difference": 0.07, "mean_absolute_difference_as_percent_of_the_mean_size": 44.7, "mean_absolute_difference_in_changes_between_members_as_percent_of_their_mean_size": 75.3}, "RPBE against r²SCAN": {"on_each_member's_sign": {"agree": 3, "disagree": 0}, "on_each_pair's_order": {"agree": 2, "disagree": 1}, "mean_difference": 0.0667, "mean_absolute_difference_as_percent_of_the_mean_size": 26.7, "mean_absolute_difference_in_changes_between_members_as_percent_of_their_mean_size": 47.1}}}, {"quantity": "activation energy of that mover's dilute flux in the easiest direction less the perfect crystal's, in eV (with the segregation energy counted)", "methods_and_checks": ["r²SCAN forms and saddles in the DFT code, from a learned potential's search, with the other methods as single points on those structures, scaled to their own lattices. They're at 0 K, with one defect in a small periodic cell. Each migration barrier counts from the lowest state in its own cell, so a boundary that binds the mover can have a higher one than the crystal and still carry more. A migration barrier leaves out the cost of forming the defect. Antisites weren't sought beside a guest, while one of the host's own defects stands for any small group that was found with that atom less or more. Too few measurements could be compared to pass or fail our migration barriers in conducting compounds. The mean error of r²SCAN was 1.56 eV for 3 loosely measured activation energies of guests in films of TiN (205% of their size, with all of ours too high). Such measurements disagree widely, and a film may have open gaps between its grains. The perfect crystal's energy, from which a segregation energy counts, is corrected to a cell of 432 sites, by r²SCAN's change there, in every method. "], "members": [{"member": "Σ3 (112)[1-10] symmetric tilt boundary", "note": "For Ag in place of Ru, with one Ru vacancy, at the boundary: in this narrow cell it can travel through its periodic image, by a closed row of displaced atoms or by leaving a part of itself behind, which is no lone defect's route. Such forms, and the hops whose proposed paths do so, were set aside. ", "r²SCAN": -0.25, "PBEsol": -0.33, "RPBE": -0.28}, {"member": "Σ5 (310)[001] symmetric tilt boundary", "r²SCAN": -0.69, "PBEsol": -0.67, "RPBE": -0.71}, {"member": "Σ3 (111)[1-10] symmetric tilt boundary", "r²SCAN": 0.02, "PBEsol": -0.29, "RPBE": -0.09}], "agreement": {"margin": 0.05, "all methods": {"on_each_member's_sign": {"agree": 2, "disagree": 0, "too_close_to_tell": 1}, "on_each_pair's_order": {"agree": 2, "disagree": 0, "too_close_to_tell": 1}}, "PBEsol against r²SCAN": {"on_each_member's_sign": {"agree": 2, "disagree": 0, "too_close_to_tell": 1}, "on_each_pair's_order": {"agree": 2, "disagree": 0, "too_close_to_tell": 1}, "mean_difference": -0.123, "mean_absolute_difference_as_percent_of_the_mean_size": 42.7, "mean_absolute_difference_in_changes_between_members_as_percent_of_their_mean_size": 46.5}, "RPBE against r²SCAN": {"on_each_member's_sign": {"agree": 2, "disagree": 0, "too_close_to_tell": 1}, "on_each_pair's_order": {"agree": 3, "disagree": 0}, "mean_difference": -0.0533, "mean_absolute_difference_as_percent_of_the_mean_size": 16.7, "mean_absolute_difference_in_changes_between_members_as_percent_of_their_mean_size": 12.7}}}]}